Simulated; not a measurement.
{"material": "perovskite BaZrO₃ with 1 Ca for Ba in 8 formula units, stress-free", "wanted": "its energy against competing phases", "series": ["perovskite BaMO₃ with 1 Ca for Ba in 8 formula units, stress-free: M changes", "perovskite BaZrO₃ with n times 1 Ca for Ba, with its cations in a quasi-random order, stress-free: the share changes", "perovskite BaZrO₃ with 1 M for Ba in 8 formula units, stress-free: M changes"], "method": "Plane-wave PAW DFT in VASP 6.6.1 (a patched build, r10), at 0 K and without spin, in a neutral periodic cell, Ba₇CaZr₈O₂₄. It has a cutoff of 600 eV, mostly the GW potentials, a correction for Pulay stress, and 8 k-points, moved a quarter of a step off Γ. The learned potential PET-MAD searched for distortions from 34 shaken starts, and PBEsol relaxed its lowest 3 minima and went on from the lowest. Each functional relaxed the atoms and the lattice itself, and went on downhill wherever a vibration at Γ was unstable, alone or with a strain, whose stiffness was taken from the learned potential. So only distortions with this cell's period were tried. Each other phase has its own search and relaxations, in a cell and on a k-mesh of its own. HSE06's energies are for the r²SCAN+rVV10 structures, as PBEsol's on a fine k-mesh plus the hybrid's change from it on a coarse one.", "definitions": "A formula unit is that of the undoped host, BaZrO₃, with its share of any added or missing atoms. Energies have no zero-point or thermal part, and no surfaces. A cell's framework is the bonds of the cations on Zr's sites, up to 1.3 times each one's mean length. The cell counts as its phase while it keeps most of the ideal framework's bonds, gains few others, and keeps roughly its shape, so it may be tilted, distorted, or rebuilt around a dopant. Coordinations are Hoppe's effective ones. Other compounds of these elements, which weren't tried, may lie lower.", "known_errors": ["These energies have no check against measurements for such oxides.", "In four cases, finer k-meshes moved these energies by up to 1.5 meV per formula unit (6% of that difference), and HSE06's by up to 4 meV (1% of that one).", "A doped cell is one arrangement, and not an average over them. So the arrangement, and the cell's shape, can decide the sign of a change, and of a trend with the share.", "The learned potential slightly favours polar forms. Of the first 135 cells that were searched again from another seed, two ended lower, by 1 and 4 meV per formula unit. "], "a_formula_unit_could_split_into": {"perovskite BaZrO₃": 0.875, "perovskite CaZrO₃": 0.125}, "its energy over the compounds into which it could split, in meV per formula unit": {"r²SCAN+rVV10": 105.6, "PBEsol": 85.4, "LDA": 94.0, "HSE06": 92.0, "methods_agree_on_the_sign": "yes"}, "each_phase_in_r²SCAN+rVV10": {"perovskite": {"space_group": "Pm", "a_b_c_A": [4.177, 4.191, 4.172], "volume_per_formula_unit_A3": 73.04, "mean_bond_A_and_coordination": {"Ba": [2.924, 11.2], "Ca": [2.561, 6.1], "Zr": [2.099, 6.0]}, "framework's_bonds": {"ideal": 48, "lost": 0, "new": 0}, "largest_shift_from_an_ideal_site_A": 0.52, "HSE06_gap_eV": 4.83}, "perovskite BaZrO₃": {"space_group": "I4/mcm", "a_b_c_A": [4.192, 4.197, 4.192], "volume_per_formula_unit_A3": 73.77, "mean_bond_A_and_coordination": {"Ba": [2.96, 11.9], "Zr": [2.098, 6.0]}, "framework's_bonds": {"ideal": 24, "lost": 0, "new": 0}, "largest_shift_from_an_ideal_site_A": 0.1, "HSE06_gap_eV": 4.75}, "perovskite CaZrO₃": {"space_group": "Pnma", "a_b_c_A": [4.003, 4.003, 3.995], "volume_per_formula_unit_A3": 63.97, "mean_bond_A_and_coordination": {"Ca": [2.438, 6.3], "Zr": [2.098, 6.0]}, "framework's_bonds": {"ideal": 24, "lost": 0, "new": 0}, "largest_shift_from_an_ideal_site_A": 0.65, "HSE06_gap_eV": 5.68}}, "run_times": ["a search with the learned potential PET-MAD, 3 runs (20 to 40 atoms): 64 to 248 s each on 16 vCPUs (AMD EPYC, Intel Xeon).", "PBEsol relaxation in VASP, 4 runs (40 atoms): 365 to 728 s each on 32 vCPUs (AMD EPYC).", "PBEsol forces on displaced atoms in VASP, 8 runs (40 atoms): 1,474 to 2,670 s each on 32 vCPUs (AMD EPYC).", "r²SCAN+rVV10 relaxation in VASP, 2 runs (40 atoms): 1,137 to 1,514 s each on 32 vCPUs (AMD EPYC, Intel Xeon).", "PBEsol permittivity and Born charges by perturbation theory in VASP, 2 runs (40 atoms): 2,107 to 2,564 s each on 32 vCPUs (AMD EPYC, Intel Xeon).", "r²SCAN+rVV10 forces on displaced atoms in VASP, 7 runs (40 atoms): 778 to 1,464 s each on 32 vCPUs (AMD EPYC, Intel Xeon).", "r²SCAN+rVV10 relaxation under constant forces in VASP, 2 runs (40 atoms): 974 to 1,638 s each on 32 vCPUs (AMD EPYC).", "r²SCAN+rVV10 levels on a fine mesh in VASP (40 atoms): 1,312 s on 32 vCPUs (AMD EPYC).", "PBEsol relaxation under constant forces in VASP (40 atoms): 455 s on 32 vCPUs (AMD EPYC).", "PBEsol levels on a fine mesh in VASP, 2 runs (40 atoms): 507 to 813 s each on 32 vCPUs (AMD EPYC).", "LDA relaxation in VASP (40 atoms): 573 s on 32 vCPUs (AMD EPYC).", "LDA forces on displaced atoms in VASP, 4 runs (40 atoms): 217 to 1,477 s each on 32 vCPUs (AMD EPYC).", "LDA permittivity and Born charges by perturbation theory in VASP (40 atoms): 2,696 s on 32 vCPUs (AMD EPYC).", "LDA relaxation under constant forces in VASP (40 atoms): 708 s on 32 vCPUs (AMD EPYC).", "LDA levels on a fine mesh in VASP (40 atoms): 624 s on 32 vCPUs (AMD EPYC).", "HSE06 single point in VASP, 3 runs (20 to 40 atoms): 317 to 621 s each on 32 vCPUs (AMD EPYC, Intel Xeon).", "dielectric-dependent hybrid single point in VASP (40 atoms): 879 s on 32 vCPUs (AMD EPYC).", "PBEsol relaxation in VASP, 6 runs (20 atoms): 86 to 1,376 s each on 16 vCPUs (AMD EPYC, Intel Xeon).", "PBEsol forces on displaced atoms in VASP, 3 runs (20 atoms): 560 to 1,087 s each on 16 vCPUs (AMD EPYC).", "r²SCAN+rVV10 relaxation in VASP, 3 runs (20 atoms): 686 to 1,271 s each on 16 vCPUs (AMD EPYC, Intel Xeon).", "PBEsol permittivity and Born charges by perturbation theory in VASP, 2 runs (20 atoms): 764 to 784 s each on 16 vCPUs (AMD EPYC).", "r²SCAN+rVV10 forces on displaced atoms in VASP, 4 runs (20 atoms): 710 to 1,099 s each on 16 vCPUs (AMD EPYC).", "LDA relaxation in VASP, 2 runs (20 atoms): 154 to 296 s each on 16 vCPUs (AMD EPYC).", "LDA forces on displaced atoms in VASP, 2 runs (20 atoms): 442 to 508 s each on 16 vCPUs (AMD EPYC).", "PBEsol levels on a fine mesh in VASP, 2 runs (20 atoms): 126 to 147 s each on 16 vCPUs (AMD EPYC, Intel Xeon)."]}